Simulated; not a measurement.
{"series": "Diffusion of Cl in place of W, with one W vacancy, along grain boundaries of WSi2 (C11b)", "what_changes": "the boundary", "about": "These values are gathered from the members' own records, and the series may have further members that aren't given here. A pair of members is compared in the methods that have both. The methods disagree on it if two put it in opposite orders, each by more than any stated margin, and it's otherwise too close to tell if one is within that margin. Signs are counted likewise. A percentage is null where the mean size is within the margin. Agreement between methods doesn't show that they're right.", "quantities": [{"quantity": "migration barrier in the easiest direction, in eV"}, {"quantity": "segregation energy of the lowest state, in eV (negative where it's bound)"}, {"quantity": "migration barrier in the easiest direction less the perfect crystal's, in eV"}, {"quantity": "activation energy of that mover's dilute flux in the easiest direction less the perfect crystal's, in eV (with the segregation energy counted)", "methods_and_checks": ["r²SCAN forms and saddles in the DFT code, from a learned potential's search, with the other methods as single points on those structures, scaled to their own lattices. They're at 0 K, with one defect in a small periodic cell. Each migration barrier counts from the lowest state in its own cell, so a boundary that binds the mover can have a higher one than the crystal and still carry more. A migration barrier leaves out the cost of forming the defect. Antisites weren't sought beside a guest, while one of the host's own defects stands for any small group that was found with that atom less or more. Too few measurements could be compared to pass or fail our migration barriers in conducting compounds. The mean error of r²SCAN was 1.56 eV for 3 loosely measured activation energies of guests in films of TiN (205% of their size, with all of ours too high). Such measurements disagree widely, and a film may have open gaps between its grains. The perfect crystal's energy, from which a segregation energy counts, is corrected to a cell of 432 sites, by a method's own change there, or else by that of r²SCAN (or RPBE, for RPBE+D4). In MoSi2 and WSi2 a defect's energy can converge slowly with the cell's size. So a weak binding's sign may differ at a lower coverage. "], "members": [{"member": "(211) twin boundary", "note": "For Cl in place of W, with one W vacancy, at the boundary: its route along [1-20] passes a form with an atom on another element's site, and such routes weren't sought systematically. In the perfect crystal a lone W vacancy's lowest route passes through antisites in r²SCAN. Those weren't sought systematically beside the guest, so the guest's barrier may be too high, and its values don't compare with that vacancy's.", "r²SCAN": -4.39, "PBEsol": -3.82, "RPBE": -3.85}, {"member": "(112)[1-10] symmetric tilt boundary", "note": "For Cl in place of W, with one W vacancy, at the boundary: its highest hop along [1-10] moves 6 atoms at once, by 7.3 Å in all, in a cell only 9.1 Å wide, so its barrier may depend on that width. At the boundary a lone W vacancy's lowest route passes through antisites in r²SCAN. Those weren't sought systematically beside the guest, so the guest's barrier may be too high, and its values don't compare with that vacancy's. In the perfect crystal a lone W vacancy's lowest route passes through antisites in r²SCAN. Those weren't sought systematically beside the guest, so the guest's barrier may be too high, and its values don't compare with that vacancy's.", "r²SCAN": -5.2, "PBEsol": -4.58, "RPBE": -4.64}, {"member": "(114)[1-10] symmetric tilt boundary", "note": "For Cl in place of W, with one W vacancy, at the boundary: its route along [1-10] passes a form with an atom on another element's site, and such routes weren't sought systematically. For Cl in place of W, with one W vacancy, at the boundary: its highest hop along [1-10] moves 5 atoms at once, by 7.9 Å in all, in a cell only 9.1 Å wide, so its barrier may depend on that width. The migration barrier in the easiest direction may be too high, as a route that might be lower wasn't finished. At the boundary a lone W vacancy's lowest route passes through antisites in r²SCAN. Those weren't sought systematically beside the guest, so the guest's barrier may be too high, and its values don't compare with that vacancy's. In the perfect crystal a lone W vacancy's lowest route passes through antisites in r²SCAN. Those weren't sought systematically beside the guest, so the guest's barrier may be too high, and its values don't compare with that vacancy's.", "r²SCAN": -5.72, "PBEsol": -5.45, "RPBE": -5.14}], "agreement": {"margin": 0.05, "all methods": {"on_each_member's_sign": {"agree": 3, "disagree": 0}, "on_each_pair's_order": {"agree": 3, "disagree": 0}}, "PBEsol against r²SCAN": {"on_each_member's_sign": {"agree": 3, "disagree": 0}, "on_each_pair's_order": {"agree": 3, "disagree": 0}, "mean_difference": 0.487, "mean_absolute_difference_as_percent_of_the_mean_size": 9.5, "mean_absolute_difference_in_changes_between_members_as_percent_of_their_mean_size": 26.3}, "RPBE against r²SCAN": {"on_each_member's_sign": {"agree": 3, "disagree": 0}, "on_each_pair's_order": {"agree": 3, "disagree": 0}, "mean_difference": 0.56, "mean_absolute_difference_as_percent_of_the_mean_size": 11.0, "mean_absolute_difference_in_changes_between_members_as_percent_of_their_mean_size": 3.0}}}]}